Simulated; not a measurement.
{"material": "Pmc2₁ AlInN₂(010) [wurtzite (10-10)] on Pa-3 SrN₂O₆(111)", "family": "junctions of semiconductors and insulators", "design": {"substrate": "SrN2O6", "film": "AlInN2", "fit": 1}, "method": "One abrupt interface between two stoichiometric slabs in vacuum, at 0 K, with the film strained to the substrate. Indices are on the axes of each space group's standard setting. Each crystal was relaxed beforehand in r²SCAN+rVV10 in VASP. The learned potential PET-MAD ranked its faces and endings, and with D3 chose the arrangement, and but for magnetic metals and some other magnets set the film's thinning and inner displacements and each slab's far face, which DFT holds as they are. r²SCAN+rVV10 in our DFT code (PAW, 480 eV, dipole correction) relaxed up to 6 Å on each side of the interface, and the same atoms of each slab alone, for up to three pairs of endings. The values are those of the pair with the highest work of separation less the cost of its two cuts, which is the potential's less what the bare slabs gain in DFT. Band edges are those of the unstrained bulk crystals in HSE06, plus any spin–orbit shift from r²SCAN in VASP, lined up by the atoms' potentials in each slab's middle, and followed to the interface along any field there.", "check_against_measurements": {"summary": "The valence offsets were compared with published measurements on 103 pairs, whatever face was measured, and the conduction offsets on 40, many of them derived from measured gaps. They were 0.91 and 0.93 eV off (root mean square). Half of the valence offsets were within 0.38 eV, but 19 missed by over 1 eV, and the worst by 3.9 eV. Sorted afterwards, those with a face that is said to be made neutral by a partly filled plane, or with a warning of a field, did no better than predicting no change, and those with a gap of over 6 eV were about 1.2 eV off. The work and the dipole are unchecked. About a fifth of the library was added after this comparison: most of its magnets, ordered alloys and semimetals, every crystal of over 24 atoms, and those with Pr, Nd or a noble gas.", "properties": {"valence offset": {"bar": "missed, with a mean error in a change of 0.92 eV, against a bar of 0.35 and 1.76 for predicting no change", "least_change_taken_as_resolved": "0.95 eV"}, "conduction offset": {"bar": "missed, with a mean error in a change of 0.70 eV, against a bar of 0.35 and 1.42 for predicting no change", "least_change_taken_as_resolved": "0.95 eV"}}}, "warnings": ["Under this face, AlInN₂'s ordered cell has planes with unlike shares of In and Al, where a random alloy's are alike. So its bare levels and the values belong to this ordering and ending, and needn't be the alloy's.", "Only those faces of SrN₂O₆ that have small cells were tried, so it may have one of lower energy.", "AlInN₂ is a small ordered cell, which stands for a crystal whose mixed atoms are usually disordered. Its gap and band edges may differ from a random one's by a few tenths of an eV.", "Nothing tests how far the two crystals would react in time, or whether this interface could be grown. Other faces, endings or oxygen contents can give very different values."], "substrate": {"formula": "SrN2O6", "space_group": "Pa-3", "lattice_lengths_A": [7.684, 7.684, 7.684], "face": "(111)", "cells_in_the_ending": 1, "outer_planes_before_relaxing": "O₆, N₃ at 0.6 Å, NO₆ at 1.9 Å, Sr₄NO₃ at 2.2 Å", "on_the_relaxed_bare_face": "each element's outermost atom lies at a depth of 0.0 Å for O, 0.6 Å for N and 2.0 Å for Sr", "hse06_gap_eV": 5.78, "r2scan_rvv10_gap_without_spin_orbit_coupling_eV": 4.31, "spin_orbit_coupling_included": true, "bare_ionisation_energy_eV": 9.87, "bare_electron_affinity_eV": 4.09}, "film": {"formula": "AlInN2", "space_group": "Pmc2_1", "lattice_lengths_A": [3.288, 5.762, 5.368], "face": "(010)", "cells_in_the_ending": 1, "outer_planes_before_relaxing": "InN, AlN at 1.0 Å, AlN at 2.7 Å", "on_the_relaxed_bare_face": "each element's outermost atom lies at a depth of 0.0 Å for N, 0.2 Å for In and 0.8 Å for Al", "note": "The lattice lengths are the unstrained crystal's, and the bare levels the strained film's.", "hse06_gap_eV": 2.51, "r2scan_rvv10_gap_without_spin_orbit_coupling_eV": 1.75, "spin_orbit_coupling_included": true, "bare_ionisation_energy_eV": 6.08, "bare_electron_affinity_eV": 3.57}, "fit": "6 cells of AlInN₂(010) on 1 of SrN₂O₆(111), with [30-1] along [10-1], in 102.3 Å² and 372 atoms; the film is strained by +1.2% and −4.6% in the plane and +1.4% along its normal", "values": {"valence_offset_eV": 4.01, "conduction_offset_eV": 0.75, "work_of_separation_J_per_m2": 0.5, "shortest_distance_across_A": 2.32, "interface_dipole_eV": 0.22, "alignment": "staggered (type II), with the lower conduction edge in SrN₂O₆ and the higher valence edge in AlInN₂"}, "standard_errors": {}, "definitions": {"valence_offset_eV": "The film's valence edge less the substrate's.", "conduction_offset_eV": "The film's conduction edge less the substrate's.", "work_of_separation_J_per_m2": "The energy to part the interface into two relaxed slabs, with the film still strained.", "shortest_distance_across_A": "The shortest distance between an atom of the substrate and one of the film.", "interface_dipole_eV": "How far joining raises the film's levels against the substrate's, from where a common vacuum level puts them."}, "search": ["the learned potential PET-MAD, with D3's dispersion, relaxed 32 placings, and has a work of separation of 0.62 J/m² for this one", "SrN₂O₆ ends, before relaxing and in one cell of its face, in O₆, N₃ at 0.6 Å, NO₆ at 1.9 Å, Sr₄NO₃ at 2.2 Å", "AlInN₂ ends, before relaxing and in one cell of its face, in InN, AlN at 1.0 Å, AlN at 2.7 Å", "AlInN₂'s indices are on its ordered cell's axes, and its (010) is the (10-10) face of its parent wurtzite"], "other_endings": [], "bonding": "shortest distance across 2.32 Å (In–O, the film's atom first); contacts within 1.17 times their covalent radii and 0.7 Å of both atoms' shortest: In–O 2.9 per nm² at 2.32–2.40 Å", "structure": {"cell_A": [[10.867, 0.0, 0.0], [-5.433, 9.411, 0.0], [0.0, 0.0, 60.48]], "symbols": "O O O O O O N N N O O O N O O O Sr Sr Sr Sr O O O N O O O N N N O O O O O O O O O O O O N N N O O O N O O O Sr Sr Sr Sr O O O N O O O N N N O O O O O O O O O O O O N N N O O O N O O O Sr Sr Sr Sr O O O N O O O N N N O O O O O O O O O O O O N N N O O O N O O O Sr Sr Sr Sr O O O N O O O N N N O O O O O O O O O O O O N N N O O O N O O O Sr Sr Sr Sr O O O N O O O N N N O O O O O O In N Al N N Al N In In N Al N N Al N In In N Al N N Al N In In N Al N N Al N In In N Al N N Al N In In N Al N N Al N In In N Al N N Al N In In N Al N N Al N In In N Al N N Al N In In N Al N N Al N In In N Al N N Al N In In N Al N N Al N In In N Al N N Al N In In N Al N N Al N In In N Al N N Al N In In N Al N N Al N In In N Al N N Al N In In N Al N N Al N In In N Al N N Al N In In N Al N N Al N In In N Al N N Al N In In N Al N N Al N In In N Al N N Al N In In N Al N N Al N In", "substrate_atoms": 180, "positions_from_the_learned_potential_A": [[3.96, 6.55, 7.71], [3.21, 0.15, 7.69], [9.08, 2.73, 7.69], [-1.39, 7.55, 7.67], [-0.44, 4.44, 7.66], [1.8, 6.83, 7.66], [-1.68, 8.59, 8.26], [-1.19, 3.68, 8.26], [2.84, 6.57, 8.26], [-1.38, 3.85, 9.51], [2.78, 6.3, 9.51], [-1.42, 8.68, 9.5], [10.86, 0.0, 9.5], [-4.43, 8.67, 9.51], [0.13, 1.24, 9.49], [4.28, 8.91, 9.51], [0.0, 6.27, 9.58], [5.36, 6.28, 9.83], [2.75, 1.5, 9.83], [8.18, 1.63, 9.83], [4.31, 3.71, 9.46], [5.48, 1.89, 9.48], [6.48, 3.81, 9.5], [5.42, 3.14, 9.47], [1.39, 8.74, 10.03], [-2.85, 6.25, 10.04], [1.44, 3.83, 10.03], [1.74, 4.09, 11.22], [1.01, 8.87, 11.22], [-2.76, 5.86, 11.22], [1.28, 5.1, 11.78], [0.36, 7.96, 11.78], [-1.65, 5.76, 11.77], [7.06, 5.58, 11.86], [2.52, 3.33, 11.85], [6.73, 0.51, 11.85], [3.8, 0.62, 12.08], [8.44, 2.99, 12.09], [4.06, 5.81, 12.09], [9.59, 1.15, 12.11], [5.08, 7.73, 12.12], [1.64, 0.55, 12.11], [9.18, 2.18, 12.69], [4.39, 6.86, 12.69], [2.73, 0.37, 12.69], [4.02, 7.03, 13.87], [-2.67, 9.38, 13.87], [-1.35, 2.41, 13.87], [5.43, 3.14, 14.06], [6.5, 2.47, 14.06], [5.48, 4.4, 14.06], [4.32, 2.55, 14.06], [-0.0, 0.0, 14.21], [5.43, 0.0, 14.21], [-2.72, 4.71, 14.21], [2.72, 4.71, 14.21], [-1.07, 6.95, 14.36], [-0.05, 5.02, 14.36], [1.11, 6.86, 14.36], [0.0, 6.27, 14.36], [1.41, 2.38, 14.55], [8.1, 0.03, 14.55], [6.79, 7.0, 14.55], [-3.74, 7.25, 15.74], [1.03, 2.54, 15.74], [2.72, 9.03, 15.74], [-4.13, 8.31, 16.29], [0.3, 1.68, 16.29], [3.83, 8.83, 16.29], [1.65, 8.8, 16.37], [-3.02, 6.44, 16.37], [1.36, 3.58, 16.37], [-1.65, 3.75, 16.49], [3.02, 6.11, 16.49], [-1.36, 8.97, 16.49], [4.13, 4.23, 16.56], [5.13, 1.46, 16.56], [7.04, 3.72, 16.56], [3.74, 5.3, 17.12], [4.41, 0.59, 17.12], [8.15, 3.52, 17.12], [4.02, 0.76, 18.31], [8.2, 3.1, 18.31], [4.08, 5.55, 18.31], [0.0, 6.27, 18.5], [1.07, 5.6, 18.5], [0.05, 7.53, 18.5], [-1.11, 5.69, 18.5], [5.43, 3.14, 18.65], [0.0, 3.14, 18.65], [2.72, 7.84, 18.65], [-2.72, 7.84, 18.65], [9.8, 0.67, 18.79], [5.39, 8.15, 18.79], [1.11, 0.59, 18.79], [-0.0, 0.0, 18.79], [6.85, 5.51, 18.99], [2.67, 3.17, 18.99], [6.79, 0.72, 18.99], [7.12, 0.98, 20.17], [6.46, 5.68, 20.17], [2.72, 2.75, 20.17], [6.74, 2.04, 20.73], [5.73, 4.82, 20.73], [3.83, 2.56, 20.73], [1.65, 2.53, 20.81], [7.85, 0.17, 20.81], [6.8, 6.72, 20.81], [3.78, 6.88, 20.92], [-2.42, 9.25, 20.92], [-1.36, 2.69, 20.92], [-1.3, 7.37, 21.0], [-0.3, 4.6, 21.0], [1.6, 6.85, 21.0], [-1.69, 8.43, 21.55], [-1.03, 3.73, 21.55], [2.72, 6.66, 21.55], [-1.41, 3.9, 22.74], [2.76, 6.24, 22.74], [-1.35, 8.69, 22.74], [-0.0, 0.0, 22.93], [-4.37, 8.74, 22.94], [0.05, 1.26, 22.94], [4.32, 8.82, 22.94], [0.0, 6.27, 23.08], [5.43, 6.27, 23.08], [2.72, 1.57, 23.08], [8.15, 1.57, 23.08], [4.37, 3.81, 23.23], [5.39, 1.88, 23.23], [6.55, 3.72, 23.23], [5.43, 3.14, 23.23], [1.41, 8.65, 23.42], [-2.76, 6.31, 23.42], [1.35, 3.86, 23.42], [1.71, 4.09, 24.59], [1.03, 8.83, 24.6], [-2.73, 5.88, 24.59], [1.29, 5.11, 25.2], [0.32, 7.96, 25.18], [-1.63, 5.71, 25.17], [7.07, 5.62, 25.2], [2.48, 3.3, 25.19], [6.79, 0.45, 25.23], [3.87, 0.78, 25.59], [8.36, 2.89, 25.45], [4.16, 5.82, 25.44], [9.61, 1.13, 25.47], [5.11, 7.76, 25.51], [1.72, 0.52, 25.51], [9.12, 2.11, 26.06], [4.47, 6.86, 26.07], [2.79, 0.45, 26.14], [4.14, 6.98, 27.28], [2.79, 0.03, 27.33], [9.43, 2.34, 27.26], [5.51, 3.08, 27.99], [6.61, 2.49, 27.98], [5.45, 4.31, 27.76], [4.45, 2.43, 28.18], [0.06, 0.06, 27.5], [-0.01, 9.32, 27.51], [8.17, 4.65, 27.36], [2.8, 4.71, 27.4], [-1.04, 6.95, 27.93], [-0.15, 4.98, 28.03], [1.12, 6.74, 27.89], [-0.02, 6.23, 27.96], [1.44, 2.47, 27.67], [2.6, 9.27, 27.67], [-3.95, 6.92, 27.65], [6.84, 6.92, 28.89], [1.18, 2.64, 28.88], [2.69, 9.23, 28.9], [6.21, 7.82, 29.48], [0.31, 2.02, 29.46], [3.79, 9.09, 29.47], [1.64, 9.35, 29.61], [-3.45, 6.0, 29.54], [1.87, 3.54, 29.5], [-1.48, 2.81, 52.64], [-0.47, 4.56, 52.82], [-1.58, 5.78, 51.97], [-0.64, 7.4, 51.71], [-2.01, 5.04, 50.22], [7.92, 3.42, 49.98], [0.85, 6.86, 49.11], [-0.24, 4.97, 49.06], [9.28, 2.63, 47.04], [-0.5, 4.51, 46.97], [-1.59, 5.77, 46.05], [-0.65, 7.41, 45.88], [-2.01, 5.06, 44.37], [7.92, 3.42, 44.2], [0.86, 6.87, 43.28], [-0.23, 4.99, 43.21], [9.28, 2.63, 41.2], [-0.5, 4.51, 41.12], [-1.59, 5.77, 40.21], [-0.65, 7.41, 40.04], [-2.01, 5.06, 38.52], [7.92, 3.42, 38.35], [0.86, 6.87, 37.44], [-0.23, 4.99, 37.36], [9.27, 2.62, 35.35], [-0.51, 4.51, 35.3], [-1.6, 5.77, 34.4], [-0.66, 7.39, 34.18], [-2.02, 5.05, 32.69], [7.92, 3.41, 32.44], [0.87, 6.87, 31.6], [-0.14, 5.11, 31.76], [6.67, 4.38, 52.64], [-3.19, 6.13, 52.82], [6.57, 7.35, 51.97], [-3.36, 8.97, 51.71], [6.14, 6.61, 50.22], [5.21, 4.99, 49.98], [-1.87, 8.42, 49.11], [-2.96, 6.54, 49.06], [6.56, 4.2, 47.04], [-3.22, 6.08, 46.97], [6.56, 7.34, 46.05], [-3.36, 8.98, 45.88], [6.14, 6.62, 44.37], [5.21, 4.99, 44.2], [-1.86, 8.44, 43.28], [-2.95, 6.55, 43.21], [6.56, 4.2, 41.2], [-3.22, 6.08, 41.12], [6.56, 7.34, 40.21], [-3.36, 8.98, 40.04], [6.14, 6.62, 38.52], [5.21, 4.99, 38.35], [-1.86, 8.44, 37.44], [-2.95, 6.55, 37.36], [6.55, 4.19, 35.34], [-3.22, 6.06, 35.31], [6.57, 7.33, 34.41], [-3.35, 8.95, 34.2], [6.16, 6.59, 32.72], [5.2, 4.98, 32.43], [-1.82, 8.48, 31.55], [-2.86, 6.71, 31.69], [3.95, 5.95, 52.64], [4.96, 7.7, 52.82], [3.85, 8.92, 51.97], [-0.64, 1.13, 51.71], [3.42, 8.18, 50.22], [2.49, 6.56, 49.98], [0.85, 0.58, 49.11], [5.19, 8.11, 49.06], [3.84, 5.77, 47.04], [4.93, 7.65, 46.97], [3.85, 8.91, 46.05], [-0.65, 1.13, 45.88], [3.43, 8.19, 44.37], [2.49, 6.56, 44.2], [0.86, 0.59, 43.28], [5.2, 8.12, 43.21], [3.84, 5.77, 41.2], [4.93, 7.65, 41.12], [3.85, 8.91, 40.21], [-0.65, 1.13, 40.04], [3.43, 8.19, 38.52], [2.49, 6.56, 38.35], [0.86, 0.59, 37.44], [5.2, 8.12, 37.36], [3.84, 5.76, 35.34], [4.93, 7.64, 35.3], [3.84, 8.9, 34.41], [10.21, 1.12, 34.22], [3.41, 8.17, 32.71], [2.49, 6.54, 32.44], [0.85, 0.57, 31.7], [5.27, 8.21, 31.74], [1.23, 1.24, 52.64], [2.24, 2.99, 52.82], [1.14, 4.21, 51.97], [2.07, 5.83, 51.71], [0.71, 3.47, 50.22], [-0.23, 1.85, 49.98], [3.57, 5.29, 49.11], [2.48, 3.4, 49.06], [1.13, 1.06, 47.04], [2.22, 2.94, 46.97], [1.13, 4.21, 46.05], [2.07, 5.84, 45.88], [0.71, 3.49, 44.37], [-0.23, 1.85, 44.2], [3.57, 5.3, 43.28], [2.48, 3.42, 43.21], [1.13, 1.06, 41.2], [2.22, 2.94, 41.12], [1.13, 4.21, 40.21], [2.07, 5.84, 40.04], [0.71, 3.49, 38.52], [-0.23, 1.85, 38.35], [3.57, 5.3, 37.44], [2.48, 3.42, 37.36], [1.12, 1.04, 35.34], [2.2, 2.93, 35.3], [1.13, 4.2, 34.42], [2.06, 5.82, 34.2], [0.72, 3.46, 32.72], [-0.24, 1.84, 32.46], [3.59, 5.32, 31.59], [2.55, 3.55, 31.68], [1.23, 7.52, 52.64], [2.24, 9.27, 52.82], [6.57, 1.07, 51.97], [7.51, 2.7, 51.71], [6.14, 0.34, 50.22], [-0.23, 8.13, 49.98], [9.0, 2.15, 49.11], [7.91, 0.26, 49.06], [1.13, 7.34, 47.04], [2.22, 9.22, 46.97], [6.56, 1.07, 46.05], [7.5, 2.7, 45.88], [6.14, 0.35, 44.37], [-0.23, 8.13, 44.2], [9.01, 2.16, 43.28], [7.92, 0.28, 43.21], [1.13, 7.34, 41.2], [2.22, 9.22, 41.12], [6.56, 1.07, 40.21], [7.5, 2.7, 40.04], [6.14, 0.35, 38.52], [-0.23, 8.13, 38.35], [9.01, 2.16, 37.44], [7.92, 0.28, 37.36], [1.12, 7.32, 35.34], [2.2, 9.2, 35.31], [6.57, 1.06, 34.42], [7.49, 2.69, 34.2], [6.15, 0.32, 32.72], [-0.23, 8.12, 32.42], [9.01, 2.19, 31.64], [8.0, 0.41, 31.71], [-1.48, 9.08, 52.64], [4.96, 1.42, 52.82], [3.85, 2.64, 51.97], [4.79, 4.26, 51.71], [3.42, 1.9, 50.22], [2.49, 0.28, 49.98], [6.28, 3.72, 49.11], [5.19, 1.83, 49.06], [-1.59, 8.91, 47.04], [4.93, 1.38, 46.97], [3.85, 2.64, 46.05], [4.79, 4.27, 45.88], [3.43, 1.92, 44.37], [2.49, 0.28, 44.2], [6.29, 3.73, 43.28], [5.2, 1.85, 43.21], [-1.59, 8.91, 41.2], [4.93, 1.38, 41.12], [3.85, 2.64, 40.21], [4.79, 4.27, 40.04], [3.43, 1.92, 38.52], [2.49, 0.28, 38.35], [6.29, 3.73, 37.44], [5.2, 1.85, 37.36], [-1.58, 8.89, 35.35], [4.92, 1.37, 35.3], [3.84, 2.63, 34.41], [4.78, 4.25, 34.19], [3.41, 1.91, 32.7], [2.51, 0.26, 32.44], [6.3, 3.74, 31.6], [5.3, 1.99, 31.79]], "relaxed_positions_A": [[3.96, 6.55, 7.71], [3.21, 0.15, 7.69], [9.08, 2.73, 7.69], [-1.39, 7.55, 7.67], [-0.44, 4.44, 7.66], [1.8, 6.83, 7.66], [-1.68, 8.59, 8.26], [-1.19, 3.68, 8.26], [2.84, 6.57, 8.26], [-1.38, 3.85, 9.51], [2.78, 6.3, 9.51], [-1.42, 8.68, 9.5], [10.86, 0.0, 9.5], [-4.43, 8.67, 9.51], [0.13, 1.24, 9.49], [4.28, 8.91, 9.51], [0.0, 6.27, 9.58], [5.36, 6.28, 9.83], [2.75, 1.5, 9.83], [8.18, 1.63, 9.83], [4.31, 3.71, 9.46], [5.48, 1.89, 9.48], [6.48, 3.81, 9.5], [5.42, 3.14, 9.47], [1.39, 8.74, 10.03], [-2.85, 6.25, 10.04], [1.44, 3.83, 10.03], [1.74, 4.09, 11.22], [1.01, 8.87, 11.22], [-2.76, 5.86, 11.22], [1.28, 5.1, 11.78], [0.36, 7.96, 11.78], [-1.65, 5.76, 11.77], [7.06, 5.58, 11.86], [2.52, 3.33, 11.85], [6.73, 0.51, 11.85], [3.8, 0.62, 12.08], [8.44, 2.99, 12.09], [4.06, 5.81, 12.09], [9.59, 1.15, 12.11], [5.08, 7.73, 12.12], [1.64, 0.55, 12.11], [9.18, 2.18, 12.69], [4.39, 6.86, 12.69], [2.73, 0.37, 12.69], [4.02, 7.03, 13.87], [-2.67, 9.38, 13.87], [-1.35, 2.41, 13.87], [5.43, 3.14, 14.06], [6.5, 2.47, 14.06], [5.48, 4.4, 14.06], [4.32, 2.55, 14.06], [0.0, 0.0, 14.21], [5.43, 0.0, 14.21], [-2.72, 4.71, 14.21], [2.72, 4.71, 14.21], [-1.07, 6.95, 14.36], [-0.05, 5.02, 14.36], [1.11, 6.86, 14.36], [0.0, 6.27, 14.36], [1.41, 2.38, 14.55], [8.1, 0.03, 14.55], [6.79, 7.0, 14.55], [-3.74, 7.25, 15.74], [1.03, 2.54, 15.74], [2.72, 9.03, 15.74], [-4.13, 8.31, 16.29], [0.3, 1.68, 16.29], [3.83, 8.83, 16.29], [1.65, 8.8, 16.37], [-3.02, 6.44, 16.37], [1.36, 3.58, 16.37], [-1.65, 3.75, 16.49], [3.02, 6.11, 16.49], [-1.36, 8.97, 16.49], [4.13, 4.23, 16.56], [5.13, 1.46, 16.56], [7.04, 3.72, 16.56], [3.74, 5.3, 17.12], [4.41, 0.59, 17.12], [8.15, 3.52, 17.12], [4.02, 0.76, 18.31], [8.2, 3.1, 18.31], [4.08, 5.55, 18.31], [0.0, 6.27, 18.5], [1.07, 5.6, 18.5], [0.05, 7.53, 18.5], [-1.11, 5.69, 18.5], [5.43, 3.14, 18.65], [0.0, 3.14, 18.65], [2.72, 7.84, 18.65], [-2.72, 7.84, 18.65], [9.8, 0.67, 18.79], [5.39, 8.15, 18.79], [1.11, 0.59, 18.79], [0.0, 0.0, 18.79], [6.85, 5.51, 18.99], [2.67, 3.17, 18.99], [6.79, 0.72, 18.99], [7.12, 0.98, 20.17], [6.46, 5.68, 20.17], [2.72, 2.75, 20.17], [6.74, 2.04, 20.73], [5.73, 4.82, 20.73], [3.83, 2.56, 20.73], [1.65, 2.53, 20.81], [7.85, 0.17, 20.81], [6.8, 6.72, 20.81], [3.78, 6.88, 20.92], [-2.42, 9.25, 20.92], [-1.36, 2.69, 20.92], [-1.3, 7.37, 21.0], [-0.3, 4.6, 21.0], [1.6, 6.85, 21.0], [-1.69, 8.43, 21.55], [-1.03, 3.73, 21.55], [2.72, 6.66, 21.55], [-1.41, 3.9, 22.74], [2.76, 6.24, 22.74], [-1.35, 8.69, 22.74], [0.0, 0.0, 22.93], [-4.37, 8.74, 22.94], [0.05, 1.26, 22.94], [4.32, 8.82, 22.94], [0.0, 6.27, 23.08], [5.43, 6.27, 23.08], [2.72, 1.57, 23.08], [8.15, 1.57, 23.08], [4.37, 3.81, 23.23], [5.39, 1.88, 23.23], [6.55, 3.72, 23.23], [5.43, 3.14, 23.23], [1.41, 8.65, 23.42], [-2.76, 6.31, 23.42], [1.35, 3.86, 23.42], [1.73, 4.12, 24.6], [1.0, 8.84, 24.6], [-2.73, 5.84, 24.59], [1.34, 5.17, 25.16], [0.29, 7.97, 25.15], [-1.62, 5.66, 25.15], [7.09, 5.55, 25.19], [2.49, 3.34, 25.2], [6.74, 0.47, 25.21], [3.86, 0.77, 25.47], [8.36, 2.9, 25.38], [4.17, 5.77, 25.43], [9.56, 1.09, 25.36], [5.14, 7.72, 25.43], [1.71, 0.56, 25.4], [9.14, 2.11, 25.96], [4.49, 6.83, 26.03], [2.78, 0.43, 26.02], [4.17, 6.99, 27.23], [2.79, -0.03, 27.18], [9.49, 2.33, 27.14], [5.5, 3.06, 27.83], [6.58, 2.43, 27.77], [5.5, 4.31, 27.7], [4.42, 2.45, 28.01], [0.08, 0.06, 27.47], [-0.03, 9.32, 27.53], [8.2, 4.6, 27.45], [2.81, 4.72, 27.55], [-1.04, 6.9, 27.82], [-0.05, 4.97, 27.8], [1.12, 6.8, 27.77], [0.02, 6.22, 27.8], [1.49, 2.41, 27.62], [2.62, 9.3, 27.55], [-3.92, 6.89, 27.54], [6.88, 6.93, 28.79], [1.09, 2.62, 28.82], [2.7, 9.24, 28.79], [6.26, 7.84, 29.36], [0.21, 1.97, 29.33], [3.8, 9.08, 29.36], [1.66, 9.36, 29.5], [-3.4, 6.03, 29.47], [1.7, 3.56, 29.47], [-1.52, 2.82, 52.54], [-0.51, 4.57, 52.72], [-1.62, 5.79, 51.87], [-0.68, 7.41, 51.61], [-2.05, 5.05, 50.12], [7.88, 3.43, 49.89], [0.81, 6.87, 49.01], [-0.28, 4.98, 48.96], [9.24, 2.65, 46.94], [-0.54, 4.53, 46.87], [-1.63, 5.79, 45.95], [-0.69, 7.42, 45.78], [-2.05, 5.07, 44.27], [7.88, 3.43, 44.1], [0.82, 6.88, 43.19], [-0.27, 5.0, 43.11], [9.24, 2.65, 41.1], [-0.54, 4.53, 41.02], [-1.63, 5.79, 40.11], [-0.69, 7.42, 39.94], [-2.05, 5.07, 38.43], [7.88, 3.43, 38.26], [0.82, 6.88, 37.34], [-0.27, 5.0, 37.27], [9.22, 2.64, 35.24], [-0.55, 4.52, 35.19], [-1.63, 5.79, 34.31], [-0.69, 7.4, 34.06], [-2.06, 5.07, 32.59], [7.88, 3.44, 32.32], [0.83, 6.91, 31.44], [-0.18, 5.14, 31.67], [6.63, 4.39, 52.54], [-3.23, 6.14, 52.72], [6.53, 7.36, 51.87], [-3.4, 8.98, 51.61], [6.1, 6.62, 50.12], [5.17, 5.0, 49.89], [-1.91, 8.44, 49.01], [-3.0, 6.55, 48.96], [6.52, 4.21, 46.94], [-3.26, 6.09, 46.87], [6.52, 7.36, 45.95], [-3.4, 8.99, 45.78], [6.1, 6.64, 44.27], [5.17, 5.0, 44.1], [-1.9, 8.45, 43.19], [-2.99, 6.57, 43.11], [6.52, 4.21, 41.1], [-3.26, 6.09, 41.02], [6.52, 7.36, 40.11], [-3.4, 8.99, 39.94], [6.1, 6.64, 38.43], [5.17, 5.0, 38.26], [-1.9, 8.45, 37.34], [-2.99, 6.57, 37.27], [6.5, 4.2, 35.23], [-3.27, 6.08, 35.2], [6.52, 7.35, 34.31], [-3.4, 8.97, 34.08], [6.11, 6.62, 32.6], [5.16, 5.02, 32.3], [-1.86, 8.52, 31.43], [-2.89, 6.75, 31.65], [3.91, 5.96, 52.54], [4.92, 7.71, 52.72], [3.81, 8.93, 51.87], [-0.68, 1.14, 51.61], [3.38, 8.19, 50.12], [2.45, 6.57, 49.89], [0.81, 0.6, 49.01], [5.15, 8.12, 48.96], [3.8, 5.78, 46.94], [4.89, 7.66, 46.87], [3.81, 8.92, 45.95], [-0.69, 1.15, 45.78], [3.39, 8.21, 44.27], [2.45, 6.57, 44.1], [0.82, 0.61, 43.19], [5.16, 8.14, 43.11], [3.8, 5.78, 41.1], [4.89, 7.66, 41.02], [3.81, 8.92, 40.11], [-0.69, 1.15, 39.94], [3.39, 8.21, 38.43], [2.45, 6.57, 38.26], [0.82, 0.61, 37.34], [5.16, 8.14, 37.27], [3.79, 5.77, 35.23], [4.88, 7.65, 35.19], [3.79, 8.91, 34.31], [10.16, 1.13, 34.09], [3.37, 8.19, 32.6], [2.45, 6.57, 32.3], [0.84, 0.64, 31.53], [5.25, 8.29, 31.68], [1.19, 1.25, 52.54], [2.2, 3.01, 52.72], [1.1, 4.22, 51.87], [2.03, 5.85, 51.61], [0.67, 3.49, 50.12], [-0.27, 1.87, 49.89], [3.53, 5.3, 49.01], [2.44, 3.41, 48.96], [1.09, 1.08, 46.94], [2.18, 2.96, 46.87], [1.09, 4.22, 45.95], [2.03, 5.85, 45.78], [0.67, 3.5, 44.27], [-0.27, 1.87, 44.1], [3.53, 5.31, 43.19], [2.44, 3.43, 43.11], [1.09, 1.08, 41.1], [2.18, 2.96, 41.02], [1.09, 4.22, 40.11], [2.03, 5.85, 39.94], [0.67, 3.5, 38.43], [-0.27, 1.87, 38.26], [3.53, 5.31, 37.34], [2.44, 3.43, 37.27], [1.08, 1.06, 35.23], [2.16, 2.95, 35.19], [1.09, 4.22, 34.31], [2.02, 5.83, 34.06], [0.67, 3.49, 32.62], [-0.27, 1.88, 32.34], [3.56, 5.36, 31.41], [2.52, 3.58, 31.64], [1.19, 7.53, 52.54], [2.2, 9.28, 52.72], [6.53, 1.09, 51.87], [7.47, 2.71, 51.61], [6.1, 0.35, 50.12], [-0.27, 8.14, 49.89], [8.96, 2.16, 49.01], [7.87, 0.28, 48.96], [1.09, 7.35, 46.94], [2.18, 9.23, 46.87], [6.52, 1.08, 45.95], [7.46, 2.71, 45.78], [6.1, 0.36, 44.27], [-0.27, 8.14, 44.1], [8.97, 2.17, 43.19], [7.88, 0.29, 43.11], [1.09, 7.35, 41.1], [2.18, 9.23, 41.02], [6.52, 1.08, 40.11], [7.46, 2.71, 39.94], [6.1, 0.36, 38.43], [-0.27, 8.14, 38.26], [8.97, 2.17, 37.34], [7.88, 0.29, 37.27], [1.08, 7.33, 35.23], [2.16, 9.22, 35.2], [6.52, 1.08, 34.32], [7.44, 2.7, 34.07], [6.1, 0.35, 32.61], [-0.27, 8.15, 32.31], [8.99, 2.24, 31.49], [7.98, 0.46, 31.66], [-1.52, 9.1, 52.54], [4.92, 1.44, 52.72], [3.81, 2.66, 51.87], [4.75, 4.28, 51.61], [3.38, 1.92, 50.12], [2.45, 0.3, 49.89], [6.24, 3.73, 49.01], [5.15, 1.85, 48.96], [-1.63, 8.92, 46.94], [4.89, 1.39, 46.87], [3.81, 2.65, 45.95], [4.75, 4.28, 45.78], [3.39, 1.93, 44.27], [2.45, 0.3, 44.1], [6.25, 3.74, 43.19], [5.16, 1.86, 43.11], [-1.63, 8.92, 41.1], [4.89, 1.39, 41.02], [3.81, 2.65, 40.11], [4.75, 4.28, 39.94], [3.39, 1.93, 38.43], [2.45, 0.3, 38.26], [6.25, 3.74, 37.34], [5.16, 1.86, 37.27], [-1.63, 8.9, 35.24], [4.88, 1.39, 35.19], [3.8, 2.65, 34.31], [4.74, 4.27, 34.05], [3.38, 1.93, 32.6], [2.46, 0.3, 32.33], [6.27, 3.78, 31.44], [5.26, 2.03, 31.68]], "largest_force_eV_per_A": 0.194}, "run_times": ["structure search with the learned potential PET-MAD and D3 (372 atoms): 1,921 s on 16 vCPUs (AMD EPYC).", "r²SCAN+rVV10 potentials and edges of a bulk crystal in our DFT code, 2 runs (8 to 36 atoms): 5 to 6 s each on 16 vCPUs (AMD EPYC).", "HSE06 band edges of a bulk crystal in our DFT code (36 atoms): 16 s on 60 vCPUs (AMD EPYC).", "HSE06 band edges of a bulk crystal in our DFT code (8 atoms): 9 s on 16 vCPUs (AMD EPYC).", "r²SCAN+rVV10 relaxation of a slab in our DFT code, 4 runs (180 to 372 atoms): 80 to 3,890 s each on 16 vCPUs (AMD EPYC, Intel Xeon).", "r²SCAN+rVV10 single point of a slab in our DFT code, 3 runs (180 to 372 atoms): 36 to 358 s each on 16 vCPUs (AMD EPYC)."]}